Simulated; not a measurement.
{"formula": "NaCmNb4O12", "space_group": "I4/mmm", "property": "effective masses", "method": {"name": "r²SCAN without spin–orbit coupling or phonons, as the bare bands' conductivity masses, averaged over each edge's carriers at 300 K", "program": "The DFT code and BoltzTraP2 26.3.1", "known_error": "We have no test on magnets or on f bands, whose masses depend strongly on the functional."}, "notes": ["A carrier's mass is the harmonic mean over directions.", "The distance to the next band is the least at one k-point, among the states within 0.1 eV of the edge.", "The masses are averaged over magnetic domains.", "The moments are held in their order, which a real crystal may have lost at 300 K. Another order, even of nearly the same energy, can halve or double a heavy mass.", "Values are capped at 50 mₑ. A heavier mass is only rough, and the interpolation's noise can make it far too light.", "The calculated cell is nearly 8 copies of a smaller one. That folds the bands, so the next band can be the same one, brought from another wavevector.", "In reality an actinide's 5f bands are much changed by spin–orbit coupling and by correlation, which are left out, so the figures for any edge that is made of them are only a rough guide.", "The remaining notes are on the crystal's structure and ground state.", "Nearly all the compounds of Cm from which the hull is built are copies of like elements' compounds, so a missing competing phase is likelier than usual.", "The gap in r²SCAN is typically 20 to 30% too narrow, by our tests.", "r²SCAN can choose the wrong magnetic order, or give one to a crystal that really has none."], "values": {"electron_mass_mₑ": 0.48, "electron_masses_by_direction_mₑ": {"in the ab plane": 0.32, "along c": "over 50"}, "electron_density_of_states_mass_mₑ": 1.2, "effective_density_of_conduction_states_at_300_K_per_cm3": 3.2e+19, "distance_to_the_next_conduction_band_of_its_spin_eV": 0.05, "hole_mass_mₑ": 2.6, "hole_masses_by_direction_mₑ": {"in the ab plane": 2.6, "along c": 2.7}, "hole_density_of_states_mass_mₑ": 4.8, "effective_density_of_valence_states_at_300_K_per_cm3": 2.6e+20, "distance_to_the_next_valence_band_of_its_spin_eV": 0.0}, "structure": {"cell": {"a": 5.536, "c": 15.813}, "sites": [["Na", "2a", 0, 0, 0], ["Cm", "2b", 0, 0, 0.5], ["Nb", "8g", 0, 0.5, 0.1289], ["O", "4c", 0, 0.5, 0], ["O", "4d", 0, 0.5, 0.25], ["O", "16m", 0.2432, 0.2432, 0.3864]], "relaxed_in": "r²SCAN", "starting_structure": "a guess, made by putting other elements into another crystal's structure, with its cell estimated from like compounds, by learned potentials and a fit to DFT's volumes"}, "ground_state": {"method": "r²SCAN", "program": "dft", "energy_above_hull_meV_per_atom": 62, "magnetic_order": "antiferromagnetic"}, "notes_on_the_results": {"notes": ["Electrons: 0.32 mₑ in the ab plane and 64 along c, with a harmonic mean of 0.48. Their density-of-states mass, with all bands and valleys, is 1.17 mₑ. At the edge's own wavevector, the next band of its spin lies 0.11 eV higher. Among the states within 0.1 eV of the edge, that vertical distance falls to about 0.05 eV."]}, "run_times": {"this_property": ["r²SCAN single point with band energies, 8 runs (36 atoms, 128 k-points, spin-polarised): from 81 s (bands at 32 k-points) to 8.9 min (bands at 183 k-points) on 16 vCPUs (Intel Xeon), summing to 37 min.", "BoltzTraP2, band interpolation and Boltzmann transport (36 atoms, 16 bands, 650 irreducible k-points): 14 s on 4 vCPUs (AMD EPYC).", "Together these used 9.8 vCPU-hours."]}}